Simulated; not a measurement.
{"material": "Cc Cu₂SiSe₃(010) on F-43m InAs(110)", "family": "junctions of semiconductors and insulators", "design": {"substrate": "InAs", "film": "Cu2SiSe3", "fit": 1}, "method": "One abrupt interface between two stoichiometric slabs in vacuum, at 0 K, with the film strained to the substrate. Indices are on the axes of each space group's standard setting. Each crystal was relaxed beforehand in r²SCAN+rVV10 in VASP. The learned potential PET-MAD ranked its faces and endings, and with D3 chose the arrangement, and but for magnetic metals and some other magnets set the film's thinning and inner displacements and each slab's far face, which DFT holds as they are. r²SCAN+rVV10 in our DFT code (PAW, 480 eV, dipole correction) relaxed up to 6 Å on each side of the interface, and the same atoms of each slab alone, for up to three pairs of endings. The values are those of the pair with the highest work of separation less the cost of its two cuts, which is the potential's less what the bare slabs gain in DFT. Band edges are those of the unstrained bulk crystals in HSE06, plus any spin–orbit shift from r²SCAN in VASP, lined up by the atoms' potentials in each slab's middle, and followed to the interface along any field there.", "check_against_measurements": {"summary": "The valence offsets were compared with published measurements on 103 pairs, whatever face was measured, and the conduction offsets on 40, many of them derived from measured gaps. They were 0.91 and 0.93 eV off (root mean square). Half of the valence offsets were within 0.38 eV, but 19 missed by over 1 eV, and the worst by 3.9 eV. Sorted afterwards, those with a face that is said to be made neutral by a partly filled plane, or with a warning of a field, did no better than predicting no change, and those with a gap of over 6 eV were about 1.2 eV off. The work and the dipole are unchecked. About a fifth of the library was added after this comparison: most of its magnets, ordered alloys and semimetals, every crystal of over 24 atoms, and those with Pr, Nd or a noble gas.", "properties": {"valence offset": {"bar": "missed, with a mean error in a change of 0.92 eV, against a bar of 0.35 and 1.76 for predicting no change", "least_change_taken_as_resolved": "0.95 eV"}, "conduction offset": {"bar": "missed, with a mean error in a change of 0.70 eV, against a bar of 0.35 and 1.42 for predicting no change", "least_change_taken_as_resolved": "0.95 eV"}}}, "known_limit": "Our DFT code often warns that a k-mesh, which is shifted off Γ, lacks the crystal's symmetry. For 107 bulk crystals with that warning, the HSE06 gaps were within 0.1 eV of VASP's. Its effect on the slabs is untested.", "warnings": ["Nothing tests how far the two crystals would react in time, or whether this interface could be grown. Other faces, endings or oxygen contents can give very different values."], "caution": "Some of these results are doubtful; see the notes after them.", "substrate": {"formula": "InAs", "space_group": "F-43m", "lattice_lengths_A": [6.088, 6.088, 6.088], "face": "(110)", "cells_in_the_ending": 1, "outer_planes_before_relaxing": "InAs, InAs at 2.2 Å", "on_the_relaxed_bare_face": "each element's outermost atom lies at a depth of 0.0 Å for As and 0.7 Å for In", "hse06_gap_eV": 0.29, "r2scan_rvv10_gap_without_spin_orbit_coupling_eV": 0.12, "spin_orbit_coupling_included": true, "bare_ionisation_energy_eV": 5.13, "bare_electron_affinity_eV": 4.84}, "film": {"formula": "Cu2SiSe3", "space_group": "Cc", "lattice_lengths_A": [6.653, 11.686, 6.659], "face": "(010)", "cells_in_the_ending": 1, "outer_planes_before_relaxing": "CuSiSe₂, Cu₂Se₂ at 2.0 Å", "on_the_relaxed_bare_face": "each element's outermost atom lies at a depth of 0.0 Å for Se, 1.1 Å for Si and 1.1 Å for Cu", "note": "The lattice lengths are the unstrained crystal's, and the bare levels the strained film's.", "hse06_gap_eV": 1.41, "r2scan_rvv10_gap_without_spin_orbit_coupling_eV": 0.71, "spin_orbit_coupling_included": true, "bare_ionisation_energy_eV": 5.51, "bare_electron_affinity_eV": 4.1}, "fit": "2 cells of Cu₂SiSe₃(010) on 3 of InAs(110), with [101] along [1-1-2], in 78.6 Å² and 162 atoms; the film is strained by −2.4% and −4.2% in the plane and +2.6% along its normal", "values": {"valence_offset_eV": -0.09, "conduction_offset_eV": 1.03, "work_of_separation_J_per_m2": 0.49, "shortest_distance_across_A": 2.38, "interface_dipole_eV": 0.3, "alignment": "between types I and II, as the two valence edges are nearly level"}, "standard_errors": {"valence_offset_eV": 0.2, "conduction_offset_eV": 0.2, "interface_dipole_eV": 0.2}, "definitions": {"valence_offset_eV": "The film's valence edge less the substrate's.", "conduction_offset_eV": "The film's conduction edge less the substrate's.", "work_of_separation_J_per_m2": "The energy to part the interface into two relaxed slabs, with the film still strained.", "shortest_distance_across_A": "The shortest distance between an atom of the substrate and one of the film.", "interface_dipole_eV": "How far joining raises the film's levels against the substrate's, from where a common vacuum level puts them.", "standard_errors": "Rough allowances for tied endings, a field in a slab, charge in r²SCAN's bands or a semimetal's gap on the k-mesh. They aren't statistical, and leave out the method's own error."}, "search": ["the learned potential PET-MAD, with D3's dispersion, relaxed 32 placings, and has a work of separation of 0.53 J/m² for this one", "InAs ends, before relaxing and in one cell of its face, in InAs, InAs at 2.2 Å", "Cu₂SiSe₃ ends, before relaxing and in one cell of its face, in CuSiSe₂, Cu₂Se₂ at 2.0 Å"], "other_endings": [], "bonding": "shortest distance across 2.38 Å (Si–As, the film's atom first); contacts within 1.17 times their covalent radii and 0.7 Å of both atoms' shortest: Si–As 2.5 per nm² at 2.38–2.39 Å, Se–As 1.3 per nm² at 2.47 Å, Cu–In 2.5 per nm² at 2.56–2.78 Å, Se–In 3.8 per nm² at 2.68–2.93 Å", "structure": {"cell_A": [[4.305, 6.088, 0.0], [-8.609, 6.088, 0.0], [0.0, 0.0, 60.48]], "symbols": "In As In As In As In As In As In As In As In As In As In As In As In As In As In As In As In As In As In As In As In As In As In As In As In As In As In As In As In As In As In As In As In As In As Se Se Si Cu Se Cu Cu Se Cu Si Se Se Se Se Si Cu Se Cu Cu Se Cu Si Se Se Se Se Si Cu Se Cu Cu Se Cu Si Se Se Se Se Si Cu Se Cu Cu Se Cu Si Se Se Se Se Si Cu Se Cu Cu Se Cu Si Se Se Se Se Si Cu Se Cu Cu Se Cu Si Se Se Se Se Si Cu Se Cu Cu Se Cu Si Se Se Se Se Si Cu Se Cu Cu Se Cu Si Se Se", "substrate_atoms": 66, "positions_from_the_learned_potential_A": [[-4.3, 6.52, 7.85], [-2.15, 7.81, 7.12], [-2.14, 9.12, 9.43], [-4.3, 10.64, 9.55], [-4.3, 6.11, 11.71], [-2.15, 7.64, 11.65], [-2.15, 9.13, 13.82], [-4.3, 10.65, 13.82], [-4.3, 6.09, 15.98], [-2.15, 7.61, 15.98], [-2.15, 9.13, 18.13], [-4.3, 4.57, 18.13], [-4.3, 6.09, 20.28], [-2.15, 7.61, 20.28], [-2.15, 9.13, 22.43], [-4.3, 10.65, 22.43], [-4.33, 6.04, 24.62], [-2.17, 7.54, 24.55], [-2.18, 9.08, 26.64], [-4.27, 10.63, 26.54], [-4.33, 5.4, 29.19], [-2.55, 7.54, 28.8], [0.0, 0.43, 7.85], [-6.45, 7.81, 7.12], [-6.45, 9.12, 9.43], [0.01, 4.55, 9.55], [0.0, 0.02, 11.71], [-6.45, 7.64, 11.65], [-6.46, 9.13, 13.82], [0.0, 4.57, 13.82], [-4.3, 12.18, 15.98], [-6.46, 7.61, 15.98], [2.15, 3.04, 18.13], [-4.3, 10.65, 18.13], [0.0, 0.0, 20.28], [-6.46, 7.61, 20.28], [2.15, 3.04, 22.43], [0.0, 4.57, 22.43], [0.04, 0.07, 24.48], [-6.44, 7.66, 24.63], [2.07, 3.26, 26.68], [-0.06, 4.75, 26.84], [-8.3, 6.08, 28.56], [-6.11, 7.48, 28.46], [0.0, 6.52, 7.85], [-2.15, 1.72, 7.12], [-2.14, 3.03, 9.43], [-4.3, 4.55, 9.55], [0.0, 6.11, 11.71], [-2.15, 1.55, 11.65], [-2.15, 3.04, 13.82], [-4.3, 4.57, 13.82], [-0.0, 6.09, 15.98], [2.15, 7.61, 15.98], [-2.15, 3.04, 18.13], [-0.0, 4.57, 18.13], [0.0, 6.09, 20.28], [2.15, 7.61, 20.28], [-2.15, 3.04, 22.43], [-4.3, 4.57, 22.43], [0.02, 6.1, 24.56], [-2.13, 1.53, 24.59], [-2.06, 3.06, 26.72], [-4.29, 4.41, 26.74], [-0.1, 6.46, 28.93], [-1.88, 1.35, 28.81], [-0.35, 1.85, 53.36], [1.69, 5.07, 53.16], [3.48, 6.05, 52.31], [1.33, 2.98, 52.18], [-3.73, 10.9, 51.05], [-1.29, 2.3, 51.21], [-5.74, 5.48, 51.0], [0.66, 7.89, 50.81], [-4.57, 11.69, 48.99], [1.72, 2.45, 48.97], [-0.43, 1.87, 48.98], [1.76, 4.8, 48.88], [0.69, 7.83, 47.02], [-3.67, 10.99, 46.93], [-5.83, 5.49, 46.92], [-1.37, 2.56, 46.9], [1.71, 4.87, 45.06], [-6.81, 8.62, 45.02], [-4.66, 11.66, 44.88], [-0.44, 1.83, 44.84], [-5.67, 5.6, 43.0], [-1.53, 2.45, 42.98], [0.64, 7.94, 42.97], [-3.62, 10.88, 42.88], [-0.39, 1.74, 41.03], [1.71, 4.9, 40.94], [3.85, 5.49, 40.93], [-6.75, 8.64, 40.91], [-3.67, 10.96, 39.06], [-1.43, 2.53, 39.03], [-5.73, 5.57, 38.88], [0.63, 7.92, 38.85], [-4.6, 11.69, 37.01], [1.7, 2.45, 36.98], [-0.44, 1.85, 36.98], [1.76, 4.79, 36.88], [0.71, 7.82, 35.08], [-3.66, 11.01, 34.95], [-5.83, 5.53, 34.96], [-1.29, 2.5, 34.81], [1.7, 4.82, 33.09], [1.68, 2.45, 33.03], [-4.62, 11.57, 32.86], [-0.53, 1.73, 32.69], [-5.69, 5.83, 31.33], [-1.84, 2.38, 30.94], [0.26, 8.14, 31.31], [-3.5, 10.91, 30.89], [-2.5, 7.94, 53.36], [-4.77, 5.07, 53.16], [-2.98, 6.05, 52.31], [-0.82, 9.07, 52.18], [-1.58, 4.81, 51.05], [-3.44, 8.39, 51.21], [0.72, 5.48, 51.0], [-5.8, 7.89, 50.81], [-2.42, 5.6, 48.99], [-0.43, 8.54, 48.97], [-2.59, 7.96, 48.98], [-4.7, 4.8, 48.88], [-5.77, 7.83, 47.02], [-1.52, 4.9, 46.93], [0.62, 5.49, 46.92], [-3.52, 8.64, 46.9], [-4.75, 4.87, 45.06], [-0.35, 8.62, 45.02], [-2.5, 5.57, 44.88], [-2.6, 7.92, 44.84], [0.78, 5.6, 43.0], [-3.68, 8.53, 42.98], [-5.82, 7.94, 42.97], [-1.47, 4.79, 42.88], [-2.54, 7.83, 41.03], [-4.74, 4.9, 40.94], [-2.61, 5.49, 40.93], [-0.29, 8.64, 40.91], [-1.52, 4.87, 39.06], [-3.58, 8.62, 39.03], [0.73, 5.57, 38.88], [-5.82, 7.92, 38.85], [-2.45, 5.6, 37.01], [-0.45, 8.53, 36.98], [-2.59, 7.94, 36.98], [-4.69, 4.79, 36.88], [-5.76, 7.87, 35.02], [-1.51, 4.86, 34.95], [0.62, 5.47, 34.95], [-3.43, 8.68, 34.89], [-4.67, 4.86, 33.19], [-0.78, 8.63, 33.42], [-2.3, 5.47, 32.79], [-2.86, 7.79, 32.77], [0.1, 5.81, 31.68], [-3.43, 8.62, 30.72], [-5.77, 8.17, 30.81], [-1.67, 4.64, 30.66]], "relaxed_positions_A": [[-4.3, 6.52, 7.85], [-2.15, 7.81, 7.12], [-2.14, 9.12, 9.43], [-4.3, 10.64, 9.55], [-4.3, 6.11, 11.71], [-2.15, 7.64, 11.65], [-2.15, 9.13, 13.82], [-4.3, 10.65, 13.82], [-4.3, 6.09, 15.98], [-2.15, 7.61, 15.98], [-2.15, 9.13, 18.13], [-4.3, 4.57, 18.13], [-4.3, 6.09, 20.28], [-2.15, 7.61, 20.28], [-2.15, 9.13, 22.43], [-4.3, 10.65, 22.43], [-4.32, 6.03, 24.63], [-2.17, 7.56, 24.54], [-2.16, 9.07, 26.68], [-4.27, 10.61, 26.54], [-4.33, 5.3, 29.3], [-2.56, 7.52, 28.8], [0.0, 0.43, 7.85], [-6.45, 7.81, 7.12], [-6.45, 9.12, 9.43], [0.01, 4.55, 9.55], [0.0, 0.02, 11.71], [-6.45, 7.64, 11.65], [-6.46, 9.13, 13.82], [0.0, 4.57, 13.82], [-4.3, 12.18, 15.98], [-6.46, 7.61, 15.98], [2.15, 3.04, 18.13], [-4.3, 10.65, 18.13], [0.0, 0.0, 20.28], [-6.46, 7.61, 20.28], [2.15, 3.04, 22.43], [0.0, 4.57, 22.43], [0.06, 0.07, 24.5], [-6.42, 7.67, 24.63], [2.06, 3.25, 26.72], [-0.06, 4.78, 26.86], [-8.32, 6.07, 28.58], [-6.1, 7.44, 28.46], [0.0, 6.52, 7.85], [-2.15, 1.72, 7.12], [-2.14, 3.03, 9.43], [-4.3, 4.55, 9.55], [0.0, 6.11, 11.71], [-2.15, 1.55, 11.65], [-2.15, 3.04, 13.82], [-4.3, 4.57, 13.82], [0.0, 6.09, 15.98], [2.15, 7.61, 15.98], [-2.15, 3.04, 18.13], [0.0, 4.57, 18.13], [0.0, 6.09, 20.28], [2.15, 7.61, 20.28], [-2.15, 3.04, 22.43], [-4.3, 4.57, 22.43], [0.02, 6.11, 24.57], [-2.11, 1.53, 24.58], [-2.06, 3.08, 26.71], [-4.28, 4.45, 26.75], [-0.11, 6.48, 28.99], [-1.89, 1.37, 28.81], [-0.36, 1.84, 53.4], [1.68, 5.06, 53.2], [3.47, 6.04, 52.35], [1.32, 2.98, 52.22], [-3.75, 10.89, 51.09], [-1.3, 2.29, 51.25], [-5.75, 5.48, 51.04], [0.65, 7.88, 50.85], [-4.58, 11.68, 49.03], [1.71, 2.44, 49.01], [-0.45, 1.86, 49.02], [1.74, 4.79, 48.92], [0.68, 7.82, 47.06], [-3.68, 10.98, 46.97], [-5.85, 5.48, 46.96], [-1.38, 2.55, 46.94], [1.7, 4.87, 45.1], [-6.82, 8.61, 45.06], [-4.67, 11.65, 44.92], [-0.46, 1.82, 44.88], [-5.69, 5.59, 43.04], [-1.54, 2.44, 43.02], [0.63, 7.93, 43.01], [-3.63, 10.87, 42.92], [-0.4, 1.73, 41.07], [1.7, 4.89, 40.98], [3.84, 5.48, 40.97], [-6.76, 8.63, 40.95], [-3.69, 10.95, 39.1], [-1.44, 2.52, 39.07], [-5.74, 5.56, 38.92], [0.62, 7.91, 38.89], [-4.61, 11.68, 37.05], [1.69, 2.44, 37.02], [-0.45, 1.84, 37.02], [1.75, 4.78, 36.93], [0.68, 7.81, 35.09], [-3.68, 11.0, 34.98], [-5.83, 5.52, 35.0], [-1.35, 2.5, 34.86], [1.69, 4.8, 33.11], [1.69, 2.42, 33.04], [-4.66, 11.55, 32.9], [-0.52, 1.71, 32.75], [-5.74, 5.87, 31.36], [-1.79, 2.37, 30.97], [0.3, 8.14, 31.35], [-3.54, 10.93, 30.92], [-2.52, 7.93, 53.4], [-4.78, 5.06, 53.2], [-2.99, 6.04, 52.35], [-0.83, 9.06, 52.22], [-1.59, 4.8, 51.09], [-3.46, 8.38, 51.25], [0.71, 5.48, 51.04], [-5.81, 7.88, 50.85], [-2.43, 5.59, 49.03], [-0.44, 8.53, 49.01], [-2.6, 7.95, 49.02], [-4.71, 4.79, 48.92], [-5.78, 7.82, 47.06], [-1.53, 4.89, 46.97], [0.61, 5.48, 46.96], [-3.53, 8.63, 46.94], [-4.76, 4.87, 45.1], [-0.36, 8.61, 45.06], [-2.52, 5.56, 44.92], [-2.61, 7.91, 44.88], [0.77, 5.59, 43.04], [-3.69, 8.52, 43.02], [-5.83, 7.93, 43.01], [-1.48, 4.78, 42.92], [-2.55, 7.82, 41.07], [-4.76, 4.89, 40.98], [-2.62, 5.48, 40.97], [-0.31, 8.63, 40.95], [-1.53, 4.87, 39.1], [-3.59, 8.61, 39.07], [0.71, 5.56, 38.92], [-5.84, 7.91, 38.89], [-2.46, 5.59, 37.05], [-0.46, 8.52, 37.02], [-2.6, 7.93, 37.02], [-4.71, 4.78, 36.93], [-5.77, 7.86, 35.06], [-1.55, 4.86, 34.96], [0.61, 5.44, 34.99], [-3.46, 8.67, 34.93], [-4.69, 4.88, 33.2], [-0.76, 8.65, 33.41], [-2.33, 5.51, 32.8], [-2.87, 7.83, 32.78], [0.12, 5.81, 31.68], [-3.45, 8.63, 30.72], [-5.79, 8.2, 30.78], [-1.63, 4.64, 30.7]], "largest_force_eV_per_A": 0.019}, "notes_on_the_results": {"warnings": ["r²SCAN all but closes InAs's gap, so its edges are less sure.", "In r²SCAN's narrower gaps the two crystals' bands overlap, so charge that passes between them may make the offsets too small."]}, "run_times": ["structure search with the learned potential PET-MAD and D3 (162 atoms): 206 s on 16 vCPUs (Intel Xeon).", "r²SCAN+rVV10 potentials and edges of a bulk crystal in our DFT code, 2 runs (2 to 12 atoms): 4 to 14 s each on 16 vCPUs (AMD EPYC).", "HSE06 band edges of a bulk crystal in our DFT code, 2 runs (2 to 12 atoms): 6 to 31 s each on 16 vCPUs (AMD EPYC).", "r²SCAN+rVV10 relaxation of a slab in our DFT code, 3 runs (66 to 162 atoms): 72 to 729 s each on 16 vCPUs (AMD EPYC).", "r²SCAN+rVV10 single point of a slab in our DFT code, 3 runs (66 to 162 atoms): 61 to 1,059 s each on 16 vCPUs (AMD EPYC)."]}